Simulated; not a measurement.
{"film": "amorphous In–Ga oxide (In:Ga = 3:1)", "defect": "one added Cl", "series": "Added Cl atoms in amorphous In–Ga oxide (In:Ga = 3:1), from site to site", "method": "Plane-wave PAW DFT in our DFT code, at the one k-point (¼, ¼, ¼) and at the film's own fixed lattice. r²SCAN found the structures, with the middle of a smooth cutoff at 330 eV in the searches and then at 540 eV. HSE06, DD-PBE0 and HISS are single points at those structures, at 510 eV. DD-PBE0 has 1/ε∞ = 0.255 of exact exchange, by the film's calculated ε∞, and HISS is a double range-separated hybrid. An even number of electrons was relaxed without spin, and then tested for a lower magnetic state in r²SCAN, but not in the hybrids. \"HSE06, relaxed\" is no single point, but has each structure converged again in HSE06. At each charge DFT relaxed starting structures about the site. Where a first round of those gave a form of the wanted sort, with an even number of electrons, a learned potential proposed more. The lowest form of that sort was taken, which needn't be the lowest in the cell. Where hops were searched, it then settled, step by step, into any lower minimum that it reaches with its charge kept, either over less than 0.2 eV or, if that minimum is no hop away, by a way no higher than its lowest hop. The film wasn't annealed about it. Only the ion Cl⁻ was searched, between the film's atoms or in the place of an O that it pushes out. The first starts lay within about 3.5 Å of the chosen O, and were followed wherever they relaxed to. A hop moves the defect by over 1.5 Å, or changes which anions are bonded to each other. It keeps its charge all the way, and in r²SCAN has a barrier back of at least 0.15 eV. Ways on which the charge leaves for a band weren't aimed at, and don't count. A move of under 2.5 Å counts only if the ion both loses a metal and gains one. Changing places with an O was hardly searched. A hop may only cross the void that it's in, and leaving that can take several times as much, so the lowest doesn't show how mobile it is. A hop's barrier is r²SCAN's highest saddle over the start, with no zero-point energy or correction for images. Where it has several, those within 0.1 eV of that one were tested too, and some lower ones, as where its prefactor is large. Its rate adds the waiting time over any of them that lengthens the wait by a quarter or more in some method. An untested one may still be the slowest. A rate is along that one way, and counts no time in any minimum but the start. A hop's end may fall further. A single hop may be undone, so these aren't the activation energies of diffusion. Climbing-image nudged elastic bands (NEBs) ran towards the likeliest neighbouring minima. A saddle was sought at each hump, and any that converged was relaxed down both sides, until saddles, or NEBs with no hump, joined the two ends, or a few rounds had run. The lowest hops found are given, with each sort of end in turn. Rates are from harmonic transition-state theory with quantum modes and no thermal expansion, times Skodje and Truhlar's tunnelling factor for a parabolic barrier. A prefactor is one saddle's rate divided by exp(−barrier/kT), so it includes the zero-point energy, which the barrier leaves out. Every method's rate has r²SCAN's prefactor, in which any other mode within 15 cm⁻¹ of zero counts as 15. The modes are the whole cell's, at the lower cutoff. Structures and charges are r²SCAN's. A way that was still unjoined after a few rounds of NEBs was dropped, unless those put it under every joined hop, in which case more were run. In, Ga and Zn count as bonded to O, F or N within 2.65, 2.35 and 2.5 Å, and to Cl within 0.35 more. Two anions are bonded within 2.1 Å, or 2.3 with Cl. A metal's count of O leaves out an added O₂. Its bond to O is broken or made if it passes that length by 0.15 Å on both sides.", "film's_making": "The film is modelled by 8 cubic, periodic and stoichiometric cells of 180 atoms, with no surface and no hydrogen of their own. A learned potential cooled each from a melt, at 10 K/ps from 1,900 to 700 K, at no pressure. r²SCAN relaxed the cells to zero pressure, though a cube keeps a shear stress of about 1 GPa, and aged them: it put a vacancy (neutral, and +2) or a proton at each O, or a hydride beside each metal atom, relaxed, undid that and relaxed again, and kept any form that was over 0.04 eV lower with no O–O or metal–metal bond. A wider search can still find lower ones. A sputtered or ALD film isn't made so, and its structure may differ.", "known_errors": "At 14 sites of seven such defects in two compositions, r²SCAN's search was repeated with about twice the starts and paths. Two, of F and Cl in an O's place, found lower starts and hadn't ended. Of the others' 14 lowest barriers, eight stayed within 0.05 eV, and six fell, by 3 to 23%, so a lower hop is often missed. Converged again in cells four times as large, in r²SCAN at the lower cutoff, 13 barriers moved by 0.06 eV (root mean square; 4% of their mean), and one of them by about 20%. Another, which moves 26 atoms, didn't converge there. At the same structures, 94 r²SCAN barriers, none of them O₂'s, differed in VASP by 0.05 eV (root mean square; 4% of their mean), and the oxide ion's by 9%. Against the RPA at the same structures, 131 barriers of F, Cl, N₂ and the oxide ion differed by 8% in r²SCAN, 4% in HSE06, 5% in DD-PBE0 and 14% in HISS (root mean squares, over their mean of 1.3 eV). These defects' prefactors weren't tested, and nor was the harmonic approximation.", "lab_check": "We know of no measured barrier or rate that is surely this defect's, so these values are unchecked.", "cell": {"atoms": "In54 Ga18 O108", "side_Å": 13.35, "film's_density_g/cm³": 6.51}, "site": "cell 3, site 142, an O that was chosen at random, apart from its cell's others", "charges": [{"charge": "−1", "start": {"it_is": "a chloride ion", "its_anions": [{"atom": "Cl", "its_metals_(and_how_many_O_each_has)": "In at 2.59 Å (5 O), In at 2.61 Å (5 O), In at 2.69 Å (5 O), In at 2.95 Å (5 O)", "Bader_charge_e": -0.69}]}, "search": "21 relaxations at neighbouring places, 40 NEBs and 16 saddles, some of which may be the same", "hops": [{"hop": "Cl moves to another place", "its_move_Å": 3.85, "its_metals": {"kept": "In", "lost": "In3", "gained": "In"}, "saddles_on_the_way": 1, "film's_change": {"furthest_move": "Cl by 3.85 Å", "move_over_0.5_Å": "1 Cl, 6 O, 3 In and 1 Ga", "bonds_broken": "6 In–O and 1 Ga–O", "bonds_made": "4 In–O and 3 Ga–O"}, "saddle": {"its_unstable_mode_moves_most": "Cl", "its_anions": [{"atom": "Cl", "its_metals_(and_how_many_O_each_has)": "In at 2.36 Å (5 O), In at 2.48 Å (5 O), In at 2.89 Å (5 O)", "Bader_charge_e": -0.64}], "atoms_within_3.5_Å_of_the_moving_Cl_xyz": "Cl 0.00 0.00 0.00; In -0.78 -2.06 -0.85; In 1.97 1.35 0.70; O 2.64 -0.62 0.28; O -2.49 1.08 -0.38; O 0.46 2.69 -0.35; In -2.37 0.36 1.61; O -2.14 -1.74 0.88; Ga -1.36 2.56 -0.18; O -0.73 0.46 2.89; O 0.93 -1.70 -2.44; In 2.37 -2.27 -0.96; O 0.78 -3.37 0.03", "imaginary_wavenumber_cm⁻¹": 81}, "end": {"it_is": "a chloride ion", "its_anions": [{"atom": "Cl", "its_metals_(and_how_many_O_each_has)": "In at 2.34 Å (4 O), In at 2.78 Å (6 O)", "Bader_charge_e": -0.62}]}, "end_over_the_start_eV": {"r²SCAN": 1.59, "HSE06": 1.82, "DD-PBE0": 1.83, "HISS": 2.25, "HSE06, relaxed": 1.8}, "barrier_eV": {"r²SCAN": 2.47, "HSE06": 2.79, "DD-PBE0": 2.82, "HISS": 3.4, "HSE06, relaxed": 2.77}, "barrier's_range_across_methods": {"eV": 0.92, "percent_of_their_mean": 32}, "repeats": [{"method": "Exact exchange with RPA correlation in our DFT code, on r²SCAN's orbitals, with a screening cutoff of 200 eV and at the same k-point and structures. The program warns of so coarse a mesh, but in one InGaZnO₄ cell a 2×2×2 one moved a level and two barriers of vacancies or H by under 0.01 eV (about 1% of a barrier).", "barrier_eV": 2.78}], "zero-point_change_eV": -0.15, "rates": {"100 °C": {"prefactor_THz": 3400.0, "log10_of_the_rate_per_second": {"r²SCAN": -17.9, "HSE06": -22.2, "DD-PBE0": -22.5, "HISS": -30.3, "HSE06, relaxed": -21.8}, "range_in_decades": 12.5}, "250 °C": {"prefactor_THz": 1800.0, "log10_of_the_rate_per_second": {"r²SCAN": -8.6, "HSE06": -11.7, "DD-PBE0": -11.9, "HISS": -17.5, "HSE06, relaxed": -11.4}, "range_in_decades": 8.9}, "400 °C": {"prefactor_THz": 1400.0, "log10_of_the_rate_per_second": {"r²SCAN": -3.4, "HSE06": -5.8, "DD-PBE0": -6.0, "HISS": -10.3, "HSE06, relaxed": -5.6}, "range_in_decades": 6.9}}, "notes": ["Its prefactor is unusually large, as the modes are much softer at the saddle. The harmonic rate may be too high."]}, {"hop": "Cl moves to another place", "its_move_Å": 3.73, "its_metals": {"kept": "In", "lost": "In3", "gained": "In3"}, "saddles_on_the_way": 1, "film's_change": {"furthest_move": "Cl by 3.73 Å", "move_over_0.5_Å": "1 Cl, 9 O, 5 In and 1 Ga", "bonds_broken": "8 In–O and 1 Ga–O", "bonds_made": "12 In–O and 2 Ga–O"}, "saddle": {"its_unstable_mode_moves_most": "Cl", "its_anions": [{"atom": "Cl", "its_metals_(and_how_many_O_each_has)": "In at 2.30 Å (4 O), Ga at 2.33 Å (4 O), In at 2.63 Å (5 O)", "Bader_charge_e": -0.62}], "atoms_within_3.5_Å_of_the_moving_Cl_xyz": "Cl 0.00 0.00 0.00; In -1.66 -0.41 1.54; Ga 2.01 -1.05 -0.52; O 2.09 0.78 -1.23; In 0.38 1.80 -1.87; O -0.45 0.09 -2.78; O 1.37 -2.47 0.46; O -1.81 -2.26 0.51; O -0.09 2.98 0.04; O -0.32 0.65 2.93; O -2.61 1.35 0.81", "imaginary_wavenumber_cm⁻¹": 70}, "end": {"it_is": "a chloride ion", "its_anions": [{"atom": "Cl", "its_metals_(and_how_many_O_each_has)": "In at 2.56 Å (4 O), In at 2.68 Å (5 O), In at 2.69 Å (4 O), In at 2.86 Å (6 O)", "Bader_charge_e": -0.64}]}, "end_over_the_start_eV": {"r²SCAN": 1.13, "HSE06": 1.39, "DD-PBE0": 1.4, "HISS": 1.72, "HSE06, relaxed": 1.36}, "barrier_eV": {"r²SCAN": 2.65, "HSE06": 2.66, "DD-PBE0": 2.68, "HISS": 2.9}, "barrier's_range_across_methods": {"eV": 0.25, "percent_of_their_mean": 9}, "zero-point_change_eV": -0.02, "rates": {"100 °C": {"prefactor_THz": 6.2, "log10_of_the_rate_per_second": {"r²SCAN": -23.1, "HSE06": -23.2, "DD-PBE0": -23.4, "HISS": -26.4}, "range_in_decades": 3.4}, "250 °C": {"prefactor_THz": 5.8, "log10_of_the_rate_per_second": {"r²SCAN": -12.8, "HSE06": -12.9, "DD-PBE0": -13.0, "HISS": -15.2}, "range_in_decades": 2.4}, "400 °C": {"prefactor_THz": 5.7, "log10_of_the_rate_per_second": {"r²SCAN": -7.1, "HSE06": -7.2, "DD-PBE0": -7.3, "HISS": -9.0}, "range_in_decades": 1.9}}, "notes": ["At the saddle, relaxing in HSE06 led to another structure, with a move of 0.6 Å, so that has no value.", "Much of the cell rearranges on the way, so its barrier and prefactor may depend strongly on the cell's size."]}], "barriers_of_the_other_hops_that_were_found,_in_r²SCAN_at_the_lower_cutoff_eV": [2.73, 2.84, 3.06]}], "note_on_the_runs": "A run of rough relaxations has up to four, with the time of all and the steps of the longest.", "run_times": ["rough r²SCAN relaxations of a search, in our DFT code, 6 runs (181 atoms): 238 to 1,323 s each on 4 vCPUs (AMD EPYC, AMD EPYC 9755, Intel Xeon).", "rough r²SCAN bands, with their saddles and descents, in our DFT code, 40 runs (181 atoms): 422 to 6,390 s each on 4 vCPUs (AMD EPYC, AMD EPYC 9755, Intel Xeon).", "r²SCAN saddle search and single point, in our DFT code, 2 runs (181 atoms): 245 to 279 s each on 8 vCPUs (AMD EPYC).", "single points in HSE06, DD-PBE0, HISS, with the search for lower states, in our DFT code, 4 runs (181 atoms): 850 to 1,033 s each on 16 vCPUs (AMD EPYC).", "HSE06 saddle search and single point, in our DFT code, 2 runs (181 atoms): 1,153 to 3,910 s each on 16 vCPUs (AMD EPYC).", "r²SCAN relaxation and single point, in our DFT code, 2 runs (181 atoms): 175 to 262 s each on 8 vCPUs (AMD EPYC).", "HSE06 relaxation and single point, in our DFT code (181 atoms): 484 s on 16 vCPUs (AMD EPYC).", "the whole cell's rough r²SCAN force constants, by finite differences, in our DFT code, 2 runs (181 atoms): 207 s each on one H100.", "HSE06 relaxation and single point, in our DFT code (181 atoms): 23 s on one H100.", "the whole cell's rough r²SCAN force constants, by finite differences, in our DFT code, with no result as it stopped with an error: 3 s on one H100.", "the whole cell's rough r²SCAN force constants, by finite differences, in our DFT code (181 atoms): 22,467 s on 4 vCPUs (AMD EPYC 9755).", "single point with r²SCAN, then the RPA, in our DFT code, 2 runs (181 atoms): 352 to 358 s each on one H100."]}